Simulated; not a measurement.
{"formula": "AlTiNbO6", "space_group": "P4_2nm", "property": "effective masses", "method": {"name": "r²SCAN without spin–orbit coupling or phonons, as the bare bands' conductivity masses, averaged over each edge's carriers at 300 K", "program": "The DFT code and BoltzTraP2 26.3.1", "known_error": "In our tests against HSE06 with spin–orbit coupling, r²SCAN's mean masses were 8% off for the electrons of 12 semiconductors and 13% off for the holes of nine, which were mostly too light."}, "notes": ["A carrier's mass is the harmonic mean over directions.", "The distance to the next band is the least at one k-point, among the states within 0.1 eV of the edge.", "The remaining notes are on the crystal's structure and ground state.", "The gap in r²SCAN is typically 20 to 30% too narrow, by our tests."], "structure": {"cell": {"a": 4.578, "c": 8.86}, "sites": [["Al", "2a", 0, 0, 0], ["Ti", "2a", 0, 0, 0.3308], ["Nb", "2a", 0, 0, 0.666], ["O", "4c", 0.1913, 0.1913, 0.1625], ["O", "4c", 0.1953, 0.1953, 0.8384], ["O", "4c", 0.2006, 0.2006, 0.4989]], "relaxed_in": "r²SCAN", "starting_structure": "a guess, made by putting other elements into a known structure and scaling its cell"}, "values": {"electron_mass_mₑ": 1.6, "electron_masses_by_direction_mₑ": {"in the ab plane": 2.7, "along c": 0.91}, "electron_density_of_states_mass_mₑ": 1.7, "effective_density_of_conduction_states_at_300_K_per_cm3": 5.7e+19, "conduction_bottom_at": "Γ", "distance_to_the_next_conduction_band_eV": 0.12, "hole_mass_mₑ": 1.9, "hole_masses_by_direction_mₑ": {"in the ab plane": 1.7, "along c": 2.4}, "hole_density_of_states_mass_mₑ": 1.9, "effective_density_of_valence_states_at_300_K_per_cm3": 6.6e+19, "valence_top_at": "Γ", "distance_to_the_next_valence_band_eV": 0.3}, "ground_state": {"method": "r²SCAN", "program": "dft", "energy_above_hull_meV_per_atom": 36, "magnetic_order": "none"}, "run_times": {"this_property": ["r²SCAN single point with band energies, 2 runs (18 atoms, 75 k-points): 16 s (bands at 25 k-points) and 20 s (bands at 40 k-points) on 4 vCPUs (AMD EPYC).", "r²SCAN single point with band energies, 4 runs (18 atoms, 75 k-points): from 12 s to 17 s (both of those: bands at 320 k-points) on 16 vCPUs (AMD EPYC), summing to 60 s.", "BoltzTraP2, band interpolation and Boltzmann transport (18 atoms, 6 bands, 354 irreducible k-points): 11 s on 4 vCPUs (Intel Xeon).", "Together these used 19 vCPU-minutes."]}}